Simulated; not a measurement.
{"formula": "Sr2ZrIrO6", "space_group": "P2_1/c", "property": "magnetic ground state among collinear orders", "method": {"name": "r²SCAN", "program": "The DFT code, and the DFT code for spin–orbit coupling, in r²SCAN's locally collinear form", "known_error": "On oxides and halides that come out as metals without a U in our tests, it told rightly whether a magnet has a net moment or is an antiferromagnet in 25 of 44, and gave moments to 32 of 38 that have no magnetic order. Its competing phases and elements may have used one too. Put on one zero, their energies agreed within 0.13 meV per atom in nine of ten, but about one magnetic run in fifty ended in another state."}, "notes": ["The moments are spins alone, and a site's is that within a sphere whose radius is about 0.4 of its atom's shortest bond. That holds only a third to three quarters of a 4d or 5d ion's spin.", "A label such as O1 counts that element's sites, in the structure's order.", "The values with spin–orbit coupling rest on a further run, with no atom moved and the spins started along c. All the others leave it out.", "The ground state's two gaps alone don't show whether spin–orbit coupling has inverted the bands.", "Without a U, r²SCAN can turn an insulating oxide or halide with moments into a metal.", "The magnetic orders were compared without spin–orbit coupling, which is strong on Ir, and can change which is lowest.", "r²SCAN can give a metal moments that are too large, or that the real one lacks, and can choose the wrong order."], "caution": "Some of these results are doubtful; see the notes after them.", "values": {"magnetic_order": "ferromagnetic", "kind_of_order_is_decided_in_this_method": true, "net_moment_μB_per_formula_unit": 1.0, "magnetisation_T": 0.089, "site_moments_μB": {"Ir": 0.46, "O1": 0.06, "O2": 0.06, "O3": 0.06}, "spin_polarisation_at_fermi_level_percent": -100, "whole_band_gap_of_the_insulating_spin_eV": 2.58, "with_spin_orbit": {"sizes_of_spin_moments_μB": {"Ir": 0.12}, "net_spin_moment_μB_per_formula_unit": 0.04}, "without_it_on_the_same_k_points": {"sizes_of_spin_moments_μB": {"Ir": 0.46}, "net_spin_moment_μB_per_formula_unit": 1.0}, "list_of_orders": [{"order": "parallel spins", "energy_meV_per_magnetic_atom": 0}, {"order": "spins opposed in 1/5 of the Ir–Ir pairs at 5.69 Å and half at 5.72 Å", "energy_meV_per_magnetic_atom": 16.8}, {"order": "spins opposed in 2/5 of the Ir–Ir pairs at 5.69 Å and none at 5.72 Å", "energy_meV_per_magnetic_atom": 19.4}, {"order": "spins opposed in 2/5 of the Ir–Ir pairs at 5.69 Å and all at 5.72 Å", "energy_meV_per_magnetic_atom": 28}]}, "structure": {"cell": {"a": 5.71, "b": 5.683, "c": 9.857, "beta": 125.31}, "sites": [["Sr", "4e", 0.2541, 0.0166, 0.751], ["Zr", "2a", 0, 0, 0], ["Ir", "2d", 0.5, 0, 0.5], ["O", "4e", 0.2026, 0.0052, 0.2547], ["O", "4e", 0.2588, 0.7226, 0.027], ["O", "4e", 0.3046, 0.2316, 0.0271]], "relaxed_in": "r²SCAN", "starting_structure": "a guess, made by putting other elements into another crystal's structure, and relaxing or resizing it with learned potentials"}, "ground_state": {"method": "r²SCAN", "program": "The DFT code, and the DFT code for spin–orbit coupling, in r²SCAN's locally collinear form", "energy_above_hull_meV_per_atom": 0}, "notes_on_the_results": {"notes": ["By their coarse meshes of k-points, the list's energies can be several meV off.", "The polarisation is averaged over about 0.1 eV, and is negative since it favours the minority spin.", "This is the lowest state found from 14 collinear starts. The list's distances and energies, per Ir, are from rougher runs with fewer k-points, on the structure relaxed from parallel spins. With the two compared states relaxed and with the full k-points, the best other state of short period lies 19.9 meV per Ir higher. An order that turns over less often, as with two layers up and two down, lies closer to parallel spins, at +16.8 meV per Ir in the rougher runs, but isn't counted as the best other state. The list leaves out further states, from +34 up.", "It is a half-metal, with its gap in the majority spin.", "The run with the coupling has a gap of 0.09 eV, and the ground state has none without it, where one under 0.05 eV counts as none. The run with the coupling was started afresh, and also from larger moments. The starts ended within 0.1 meV per atom of each other, and the first is given. With the coupling, single spins ended up to 81° from their starting order and axis, so its changes include that.", "With spin–orbit coupling, Ir's spin density can point many ways within each atom, and r²SCAN has no unique form for that. The run with it takes the locally collinear form, which follows the spin's direction at each point. The gap and Ir's spin can depend strongly on that choice, and on the code. The projected form, which is the DFT code's default and takes only the spin along one axis, tends to give narrower gaps, and the multicollinear form wider ones. None is known to be the most accurate.", "The integral of the spin density's size, whatever its direction, is 0.89 μB per formula unit with the coupling and 1.11 without it."]}}